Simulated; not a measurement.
{"formula": "LaIr2GaP", "space_group": "P4/nmm", "property": "Bader charges", "method": {"name": "r²SCAN, with Bader's analysis of the density", "program": "our DFT code", "known_error": "In our tests on over 100 crystals, our DFT code's and VASP's mean charges of an element differed by 0.01 e in the median, and by about 0.3 e at most, in perchlorates, where our DFT code's match a calculation with all the electrons."}, "notes": ["Sites are numbered by element in the order of the structure's list, and are given only where an element's atoms differ by 0.05 e or more.", "A Bader charge is not an oxidation state: in a salt it's usually smaller, and in an alloy it also counts how the atoms share the space.", "Our own script averages the atoms' charges, and gives any maximum of the density on a bond between two like atoms of a non-metal or metalloid to those atoms.", "Electrons between the atoms, as in an electride, count as an atom's unless the density has a maximum there.", "The values leave out spin–orbit coupling."], "structure": {"origin_choice": 2, "cell": {"a": 4.122, "c": 10.404}, "sites": [["La", "2c", 0.25, 0.25, 0.2507], ["Ir", "2a", 0.75, 0.25, 0], ["Ir", "2c", 0.25, 0.25, 0.6507], ["Ga", "2b", 0.75, 0.25, 0.5], ["P", "2c", 0.25, 0.25, 0.872]], "relaxed_in": "r²SCAN", "starting_structure": "a guess, made by putting other elements into another crystal's structure, and relaxing or resizing it with learned potentials"}, "values": {"mean_charges_e": {"La": 1.61, "Ir": -0.88, "Ga": 0.35, "P": -0.19}, "charges_of_unlike_sites_e": {"Ir1": -0.44, "Ir2": -1.32}, "mean_basin_volumes_Å3": {"La": 19.1, "Ir": 20.5, "Ga": 13.9, "P": 14.2}}, "ground_state": {"method": "r²SCAN", "program": "our DFT code", "energy_above_hull_meV_per_atom": 23, "magnetic_order": "none"}, "run_times": {"this_property": ["Our DFT code, r²SCAN single point with Bader charges (10 atoms, 486 k-points): 36 s on 4 vCPUs (AMD EPYC)."]}}